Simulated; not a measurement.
{"formula": "CuS2Br", "space_group": "P2_1/c", "property": "effective masses", "method": {"name": "r²SCAN+rVV10 without spin–orbit coupling or phonons, as the bare bands' conductivity masses, averaged over each edge's carriers at 300 K", "program": "The DFT code and BoltzTraP2 26.3.1", "known_error": "In our tests against HSE06 with spin–orbit coupling, r²SCAN's mean masses were 8% off for the electrons of 12 semiconductors and 13% off for the holes of nine, which were mostly too light."}, "notes": ["The layers lie in the ab plane.", "A carrier's mass is the harmonic mean over directions.", "The distance to the next band is the least at one k-point, among the states within 0.1 eV of the edge.", "Coordinates of k are in the reciprocal axes of the conventional cell.", "The remaining notes are on the crystal's structure and ground state.", "r²SCAN+rVV10 puts Cu's and Ag's filled d levels too high, so such a compound's gap is typically 0.6 to 1.1 eV too narrow, and can close."], "caution": "Some of these results are doubtful; see the notes after them.", "values": {"electron_mass_mₑ": 1.6, "electron_masses_by_direction_mₑ": {"along b": 0.81, "at 6° from [10−1]": 2.7, "at 24° from [101]": 3.3}, "electron_mass_within_layers_mₑ": 1.3, "electron_density_of_states_mass_mₑ": 3.6, "effective_density_of_conduction_states_at_300_K_per_cm3": 1.7e+20, "conduction_bottom_at": "Γ", "distance_to_the_next_conduction_band_eV": 0.0, "hole_mass_mₑ": 1.5, "hole_masses_by_direction_mₑ": {"along a": 0.89, "along b": 1.4, "normal to the ab plane": 7.0}, "hole_mass_within_layers_mₑ": 1.1, "hole_density_of_states_mass_mₑ": 3.0, "effective_density_of_valence_states_at_300_K_per_cm3": 1.3e+20, "valence_top_at": "near k = (0.42, 0, −0.42)", "distance_to_the_next_valence_band_eV": 0.0}, "structure": {"cell": {"a": 7.493, "b": 4.736, "c": 12.11, "beta": 120.38}, "sites": [["Cu", "4e", 0.1885, 0.2183, 0.2476], ["S", "4e", 0.3096, 0.533, 0.1661], ["S", "4e", 0.4413, 0.5984, 0.8307], ["Br", "4e", 0.1229, 0.0327, 0.8969]], "relaxed_in": "r²SCAN+rVV10", "starting_structure": "a guess, made by putting other elements into another crystal's structure, and relaxing or resizing it with learned potentials"}, "ground_state": {"method": "r²SCAN+rVV10", "program": "dft", "energy_above_hull_meV_per_atom": 0, "magnetic_order": "none"}, "notes_on_the_results": {"notes": ["The conduction band comes within 0.02 eV of its bottom at a point near k = (0.42, 0, −0.42) too.", "HSE06 puts the conduction bottom near k = (0.42, 0, −0.44), so the electrons' masses may differ from these.", "HSE06 puts the valence top at Γ, so the holes' masses may differ from these."]}, "run_times": {"this_property": ["r²SCAN+rVV10 single point with band energies, 6 runs (16 atoms, 24 k-points): from 6 s (bands at 46 k-points) to 27 s (bands at 320 k-points) on 16 vCPUs, summing to 84 s.", "r²SCAN+rVV10 single point with band energies (16 atoms, 24 k-points, bands at 1 k-point): 21 s on 4 vCPUs (Intel Xeon).", "BoltzTraP2, band interpolation and Boltzmann transport (16 atoms, 8 bands, 782 irreducible k-points): 26 s on 4 vCPUs (AMD EPYC).", "Together these used 26 vCPU-minutes."]}}